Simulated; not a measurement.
{"series": "Single impacts of Ar at 50 eV on TiN(100), along the normal, aimed at a point 0.1 Å from the highest atom", "what_changes": "the surface's ending or coverage, and with it the atoms at the aim", "about": "These values are gathered from the members' own records, and the series may have further members that aren't given here. A pair of members is compared in the methods that have both. The methods disagree on it if two put it in opposite orders, each by more than any stated margin, and it's otherwise too close to tell if one is within that margin. Signs are counted likewise. A percentage is null where the mean size is within the margin. Agreement between methods doesn't show that they're right.", "quantities": [{"quantity": "the share of its energy that the projectile takes away, in %", "methods_and_checks": ["Each value is from one trajectory of a neutral atom into a slab at rest, by Born–Oppenheimer dynamics in VASP in the functional that is named. It hasn't been checked against measurements. The periodic cells are small, which can change what leaves and the damage. Such cells were tested against much larger ones with Ar, on a learned potential. Where either cell lost an atom off its top, both lost as many in about 70%. The counts of broken bonds differed by 28% of their mean. Bonds are judged by distance."], "members": [{"member": "bare TiN(100)", "note": "In r²SCAN: The Ar is reflected, and keeps 6.21 eV (12.4% of its energy). Nothing else leaves within 531 fs. No bond is left broken or new.", "r²SCAN": 12.4}, {"member": "bare TiN(100), after adding 8.4 Cl per nm²", "note": "In r²SCAN: The Ar is reflected, and keeps 1.53 eV (3.1% of its energy). Knocked clear, but too slow to get away: Cl. Once relaxed, atoms of the slab that have moved by over 1 Å: 2 Ti and 1 Cl (the deepest began 2.3 Å beneath the host's top), of which 3 took a like atom's place. The furthest move is 3.17 Å. Bonds between its remaining atoms that are broken: 7 Ti–N and 1 Ti–Cl. New ones: 7 Ti–N and 1 Ti–Cl (2.10 to 2.24 Å). Its own record lists a doubt.", "r²SCAN": 3.1}]}, {"quantity": "the projectile's greatest depth beneath the top layer of Ti atoms, in Å", "methods_and_checks": ["Each value is from one trajectory of a neutral atom into a slab at rest, by Born–Oppenheimer dynamics in VASP in the functional that is named. It hasn't been checked against measurements. That layer's height is the one above which the slab at rest has about one such atom per 30 Å²."], "members": [{"member": "bare TiN(100)", "note": "Its highest Ti, which is bonded to 5 N, lies 0.0 Å above that layer, and its highest atom of any kind 0.2 Å.", "r²SCAN": -0.1}, {"member": "bare TiN(100), after adding 8.4 Cl per nm²", "note": "Its highest Ti, which is bonded to 1 Cl and 5 N, lies 0.0 Å above that layer, and its highest atom of any kind 2.2 Å. Its own record lists a doubt.", "r²SCAN": -3.05}]}, {"quantity": "the greatest kinetic energy of any of the slab's atoms, in eV", "methods_and_checks": ["Each value is from one trajectory of a neutral atom into a slab at rest, by Born–Oppenheimer dynamics in VASP in the functional that is named. It hasn't been checked against measurements."], "members": [{"member": "bare TiN(100)", "r²SCAN": 16.21}, {"member": "bare TiN(100), after adding 8.4 Cl per nm²", "note": "Its own record lists a doubt.", "r²SCAN": 30.83}]}, {"quantity": "the potential energy at the step with the greatest force on the projectile, in eV", "methods_and_checks": ["Single points in VASP on structures from one r²SCAN trajectory for each member, counted from the slab at rest and the projectile far away. All the methods share those structures, and what an impact leaves is partly chance, so their agreement doesn't make a jump between members a trend. No such energy has been checked against a measurement."], "members": [{"member": "bare TiN(100)", "r²SCAN": 20.25, "r²SCAN+rVV10": 20.03, "PBEsol": 18.99, "RPBE": 20.79}, {"member": "bare TiN(100), after adding 8.4 Cl per nm²", "note": "Its own record lists a doubt.", "r²SCAN": 25.35, "r²SCAN+rVV10": 25.19, "PBEsol": 24.34, "RPBE": 25.59}], "agreement": {"margin": 0.2, "all methods": {"on_each_member's_sign": {"agree": 2, "disagree": 0}, "on_each_pair's_order": {"agree": 1, "disagree": 0}}, "r²SCAN+rVV10 against r²SCAN": {"on_each_member's_sign": {"agree": 2, "disagree": 0}, "on_each_pair's_order": {"agree": 1, "disagree": 0}, "mean_difference": -0.19, "mean_absolute_difference_as_percent_of_the_mean_size": 0.8, "mean_absolute_difference_in_changes_between_members_as_percent_of_their_mean_size": 1.2}, "PBEsol against r²SCAN": {"on_each_member's_sign": {"agree": 2, "disagree": 0}, "on_each_pair's_order": {"agree": 1, "disagree": 0}, "mean_difference": -1.14, "mean_absolute_difference_as_percent_of_the_mean_size": 5.0, "mean_absolute_difference_in_changes_between_members_as_percent_of_their_mean_size": 4.9}, "RPBE against r²SCAN": {"on_each_member's_sign": {"agree": 2, "disagree": 0}, "on_each_pair's_order": {"agree": 1, "disagree": 0}, "mean_difference": 0.39, "mean_absolute_difference_as_percent_of_the_mean_size": 1.7, "mean_absolute_difference_in_changes_between_members_as_percent_of_their_mean_size": 5.9}}}]}